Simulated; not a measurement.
{"series": "Adsorption of the hydrides of C, N, O and F on TiN(111), with a full layer of O in the places of the next N, and H on one O in three", "what_changes": "the element", "about": "These values are gathered from the members' own records, and the series may have further members that aren't given here. A pair of members is compared in the methods that have both. The methods disagree on it if two put it in opposite orders, each by more than any stated margin, and it's otherwise too close to tell if one is within that margin. Signs are counted likewise. A percentage is null where the mean size is within the margin. Agreement between methods doesn't show that they're right.", "quantities": [{"quantity": "adsorption energy, in eV", "methods_and_checks": ["Plane-wave PAW DFT, with one adsorbate in a periodic slab's cell. A learned potential proposed the poses, r²SCAN+rVV10 relaxed the best, and the other functionals took its lowest structure, which they relaxed again on metals and left as it was elsewhere, so another form may be lower in them. Each value is for the lowest structure found in which the adsorbate stays whole, counted from the clean slab and the free adsorbate, and is negative for binding. A member that reacted in every start, or in effect in its lowest structure, is missing. Reactions weren't searched for and no barrier was calculated, so a member with no remark on a lower product may be only metastable too. Members can also differ in their cell, as each one's coverage shows, and unlike surfaces in their slab's thickness and in how fully they're ended."], "members": [{"member": "NH3", "note": "1.1 per nm²; hydrogen-bonded; its class is unchecked against measurements", "r²SCAN+rVV10": -0.71, "rev-vdW-DF2": -0.69, "vdW-DF2": -0.58}, {"member": "H2O", "note": "1.1 per nm²; hydrogen-bonded; its class is unchecked against measurements", "r²SCAN+rVV10": -0.66, "rev-vdW-DF2": -0.6, "vdW-DF2": -0.52}, {"member": "HF", "note": "1.1 per nm²; hydrogen-bonded; its class is unchecked against measurements", "r²SCAN+rVV10": -0.68, "rev-vdW-DF2": -0.62, "vdW-DF2": -0.56}], "agreement": {"margin": 0.05, "all methods": {"on_each_member's_sign": {"agree": 3, "disagree": 0}, "on_each_pair's_order": {"agree": 0, "disagree": 0, "too_close_to_tell": 3}}, "rev-vdW-DF2 against r²SCAN+rVV10": {"on_each_member's_sign": {"agree": 3, "disagree": 0}, "on_each_pair's_order": {"agree": 0, "disagree": 0, "too_close_to_tell": 3}, "mean_difference": 0.0467, "mean_absolute_difference_as_percent_of_the_mean_size": 6.8, "mean_absolute_difference_in_changes_between_members_as_percent_of_their_mean_size": null}, "vdW-DF2 against r²SCAN+rVV10": {"on_each_member's_sign": {"agree": 3, "disagree": 0}, "on_each_pair's_order": {"agree": 0, "disagree": 0, "too_close_to_tell": 3}, "mean_difference": 0.13, "mean_absolute_difference_as_percent_of_the_mean_size": 19.0, "mean_absolute_difference_in_changes_between_members_as_percent_of_their_mean_size": null}}}]}